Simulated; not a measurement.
{"material": "F-43m CdS(110) on P4₂/mnm TiO₂(110)", "family": "junctions of semiconductors and insulators", "design": {"substrate": "TiO2", "film": "CdS F-43m", "fit": 1}, "method": "One abrupt interface between two stoichiometric slabs in vacuum, at 0 K, with the film strained to the substrate. Indices are on the axes of each space group's standard setting. Each crystal was relaxed beforehand in r²SCAN+rVV10 in VASP. The learned potential PET-MAD ranked its faces and endings, and with D3 chose the arrangement, and but for magnetic metals and some other magnets set the film's thinning and inner displacements and each slab's far face, which DFT holds as they are. r²SCAN+rVV10 in our DFT code (PAW, 480 eV, dipole correction) relaxed up to 6 Å on each side of the interface, and the same atoms of each slab alone, for up to three pairs of endings. The values are those of the pair with the highest work of separation less the cost of its two cuts, which is the potential's less what the bare slabs gain in DFT. Band edges are those of the unstrained bulk crystals in HSE06, plus any spin–orbit shift from r²SCAN in VASP, lined up by the atoms' potentials in each slab's middle, and followed to the interface along any field there.", "check_against_measurements": {"summary": "The valence offsets were compared with published measurements on 103 pairs, whatever face was measured, and the conduction offsets on 40, many of them derived from measured gaps. They were 0.91 and 0.93 eV off (root mean square). Half of the valence offsets were within 0.38 eV, but 19 missed by over 1 eV, and the worst by 3.9 eV. Sorted afterwards, those with a face that is said to be made neutral by a partly filled plane, or with a warning of a field, did no better than predicting no change, and those with a gap of over 6 eV were about 1.2 eV off. The work and the dipole are unchecked. About a fifth of the library was added after this comparison: most of its magnets, ordered alloys and semimetals, every crystal of over 24 atoms, and those with Pr, Nd or a noble gas.", "properties": {"valence offset": {"bar": "missed, with a mean error in a change of 0.92 eV, against a bar of 0.35 and 1.76 for predicting no change", "least_change_taken_as_resolved": "0.95 eV"}, "conduction offset": {"bar": "missed, with a mean error in a change of 0.70 eV, against a bar of 0.35 and 1.42 for predicting no change", "least_change_taken_as_resolved": "0.95 eV"}}}, "known_limit": "Our DFT code often warns that a k-mesh, which is shifted off Γ, lacks the crystal's symmetry. For 107 bulk crystals with that warning, the HSE06 gaps were within 0.1 eV of VASP's. Its effect on the slabs is untested.", "warnings": ["Nothing tests how far the two crystals would react in time, or whether this interface could be grown. Other faces, endings or oxygen contents can give very different values."], "substrate": {"formula": "TiO2", "space_group": "P4_2/mnm", "lattice_lengths_A": [4.587, 4.587, 2.957], "face": "(110)", "cells_in_the_ending": 1, "outer_planes_before_relaxing": "O, Ti₂O₂ at 1.3 Å, O at 2.5 Å", "on_the_relaxed_bare_face": "each element's outermost atom lies at a depth of 0.0 Å for O and 1.1 Å for Ti", "hse06_gap_eV": 3.37, "r2scan_rvv10_gap_without_spin_orbit_coupling_eV": 2.21, "spin_orbit_coupling_included": false, "bare_ionisation_energy_eV": 8.07, "bare_electron_affinity_eV": 4.69}, "film": {"formula": "CdS", "space_group": "F-43m", "lattice_lengths_A": [5.862, 5.862, 5.862], "face": "(110)", "cells_in_the_ending": 1, "outer_planes_before_relaxing": "CdS, CdS at 2.1 Å", "on_the_relaxed_bare_face": "each element's outermost atom lies at a depth of 0.0 Å for S and 0.6 Å for Cd", "note": "The lattice lengths are the unstrained crystal's, and the bare levels the strained film's.", "hse06_gap_eV": 2.11, "r2scan_rvv10_gap_without_spin_orbit_coupling_eV": 1.5, "spin_orbit_coupling_included": true, "bare_ionisation_energy_eV": 6.66, "bare_electron_affinity_eV": 4.55}, "fit": "3 cells of CdS(110) on 4 of TiO₂(110), with [001] along [001], in 76.7 Å² and 210 atoms; the film is strained by +4.3% and +0.9% in the plane and −2.4% along its normal", "values": {"valence_offset_eV": 1.96, "conduction_offset_eV": 0.69, "work_of_separation_J_per_m2": 0.31, "shortest_distance_across_A": 2.45, "interface_dipole_eV": 0.55, "alignment": "staggered (type II), with the lower conduction edge in TiO₂ and the higher valence edge in CdS"}, "standard_errors": {}, "definitions": {"valence_offset_eV": "The film's valence edge less the substrate's.", "conduction_offset_eV": "The film's conduction edge less the substrate's.", "work_of_separation_J_per_m2": "The energy to part the interface into two relaxed slabs, with the film still strained.", "shortest_distance_across_A": "The shortest distance between an atom of the substrate and one of the film.", "interface_dipole_eV": "How far joining raises the film's levels against the substrate's, from where a common vacuum level puts them."}, "search": ["the learned potential PET-MAD, with D3's dispersion, relaxed 32 placings, and has a work of separation of 0.39 J/m² for this one", "TiO₂ ends, before relaxing and in one cell of its face, in O, Ti₂O₂ at 1.3 Å, O at 2.5 Å", "CdS ends, before relaxing and in one cell of its face, in CdS, CdS at 2.1 Å"], "other_endings": [], "bonding": "shortest distance across 2.45 Å (Cd–O, the film's atom first); contacts within 1.17 times their covalent radii and 0.7 Å of both atoms' shortest: Cd–O 2.6 per nm² at 2.45 Å", "structure": {"cell_A": [[5.915, 0.0, 0.0], [0.0, 12.975, 0.0], [0.0, 0.0, 56.0]], "symbols": "O Ti Ti O O O O Ti Ti O O O O Ti Ti O O O O Ti Ti O O O O Ti Ti O O O O Ti Ti O O O O Ti Ti O O O O Ti Ti O O O O Ti Ti O O O O Ti Ti O O O O Ti Ti O O O O Ti Ti O O O O Ti Ti O O O O Ti Ti O O O O Ti Ti O O O O Ti Ti O O O O Ti Ti O O O O Ti Ti O O O O Ti Ti O O O O Ti Ti O O O O Ti Ti O O O O Ti Ti O O O O Ti Ti O O O O Ti Ti O O O Cd S Cd S Cd S Cd S Cd S Cd S Cd S Cd S Cd S Cd S Cd S Cd S Cd S Cd S Cd S Cd S Cd S Cd S Cd S Cd S Cd S Cd S Cd S Cd S Cd S Cd S Cd S Cd S Cd S Cd S Cd S Cd S Cd S", "substrate_atoms": 144, "positions_from_the_learned_potential_A": [[0.01, 12.97, 7.45], [0.0, 3.24, 8.9], [1.5, 0.0, 8.51], [1.48, 2.03, 8.58], [1.48, 4.46, 8.58], [0.0, 0.0, 9.99], [0.0, 3.24, 10.7], [0.01, 12.97, 11.84], [1.48, 3.24, 12.06], [1.48, 5.19, 11.95], [1.48, 1.3, 11.95], [0.0, 3.24, 13.24], [0.0, 0.0, 13.94], [0.0, 3.24, 15.21], [1.48, 0.0, 15.21], [1.48, 1.97, 15.21], [1.48, 4.51, 15.21], [0.0, 0.0, 16.48], [0.0, 3.24, 17.18], [0.0, 0.0, 18.45], [1.48, 3.24, 18.45], [1.48, 5.22, 18.45], [1.48, 1.27, 18.45], [0.0, 3.24, 19.72], [0.0, 0.0, 20.43], [5.91, 3.32, 21.76], [1.47, 0.09, 21.6], [1.48, 1.95, 21.69], [1.48, 4.54, 21.71], [0.01, 0.01, 22.99], [0.01, 3.21, 23.65], [0.01, 12.97, 24.79], [1.5, 3.26, 25.11], [1.48, 5.26, 25.04], [1.49, 1.22, 25.14], [0.0, 3.34, 26.14], [0.01, 6.48, 7.45], [0.0, 9.73, 8.9], [1.5, 6.49, 8.51], [1.48, 8.51, 8.58], [1.48, 10.95, 8.58], [0.0, 6.49, 9.99], [0.0, 9.73, 10.7], [0.01, 6.49, 11.84], [1.48, 9.73, 12.06], [1.48, 11.67, 11.95], [1.48, 7.79, 11.95], [0.0, 9.73, 13.24], [0.0, 6.49, 13.94], [0.0, 9.73, 15.21], [1.48, 6.49, 15.21], [1.48, 8.46, 15.21], [1.48, 11.0, 15.21], [0.0, 6.49, 16.48], [0.0, 9.73, 17.18], [0.0, 6.49, 18.45], [1.48, 9.73, 18.45], [1.48, 11.71, 18.45], [1.48, 7.76, 18.45], [0.0, 9.73, 19.72], [0.0, 6.49, 20.43], [0.0, 9.82, 21.76], [1.47, 6.58, 21.6], [1.48, 8.45, 21.7], [1.48, 11.04, 21.7], [0.01, 6.5, 22.97], [0.0, 9.75, 23.65], [5.9, 6.49, 24.8], [1.49, 9.7, 25.11], [1.49, 11.74, 25.13], [1.49, 7.7, 25.06], [0.0, 9.62, 26.15], [2.97, 12.97, 7.45], [2.96, 3.24, 8.9], [4.45, 0.0, 8.51], [4.44, 2.03, 8.58], [4.44, 4.46, 8.58], [2.96, 0.0, 9.99], [2.96, 3.24, 10.7], [2.97, 12.97, 11.84], [4.44, 3.24, 12.06], [4.44, 5.19, 11.95], [4.44, 1.3, 11.95], [2.96, 3.24, 13.24], [2.96, 0.0, 13.94], [2.96, 3.24, 15.21], [4.44, 0.0, 15.21], [4.44, 1.97, 15.21], [4.44, 4.51, 15.21], [2.96, 0.0, 16.48], [2.96, 3.24, 17.18], [2.96, 0.0, 18.45], [4.44, 3.24, 18.45], [4.44, 5.22, 18.45], [4.44, 1.27, 18.45], [2.96, 3.24, 19.72], [2.96, 0.0, 20.43], [2.95, 3.31, 21.78], [4.43, 0.09, 21.6], [4.44, 1.95, 21.7], [4.44, 4.54, 21.72], [2.95, 0.01, 22.97], [2.95, 3.21, 23.66], [2.96, 12.97, 24.77], [4.47, 3.24, 25.05], [4.42, 5.25, 24.96], [4.44, 1.22, 25.1], [2.98, 3.35, 26.21], [2.97, 6.48, 7.45], [2.96, 9.73, 8.9], [4.45, 6.49, 8.51], [4.44, 8.51, 8.58], [4.44, 10.95, 8.58], [2.96, 6.49, 9.99], [2.96, 9.73, 10.7], [2.97, 6.49, 11.84], [4.44, 9.73, 12.06], [4.44, 11.67, 11.95], [4.44, 7.79, 11.95], [2.96, 9.73, 13.24], [2.96, 6.49, 13.94], [2.96, 9.73, 15.21], [4.44, 6.49, 15.21], [4.44, 8.46, 15.21], [4.44, 11.0, 15.21], [2.96, 6.49, 16.48], [2.96, 9.73, 17.18], [2.96, 6.49, 18.45], [4.44, 9.73, 18.45], [4.44, 11.71, 18.45], [4.44, 7.76, 18.45], [2.96, 9.73, 19.72], [2.96, 6.49, 20.43], [2.96, 9.8, 21.78], [4.44, 6.58, 21.6], [4.43, 8.45, 21.7], [4.44, 11.04, 21.71], [2.95, 6.49, 22.93], [2.95, 9.75, 23.66], [2.96, 6.47, 24.72], [4.47, 9.73, 25.04], [4.44, 11.74, 25.08], [4.42, 7.71, 24.98], [2.98, 9.62, 26.21], [3.82, 0.0, 47.96], [4.88, 2.16, 48.55], [0.46, 2.16, 46.53], [1.84, 12.97, 46.4], [3.41, 12.96, 44.36], [4.8, 2.15, 44.44], [0.41, 2.14, 42.4], [1.81, 12.95, 42.4], [3.37, 12.95, 40.37], [4.77, 2.14, 40.37], [0.41, 2.14, 38.35], [1.81, 12.95, 38.35], [3.37, 12.95, 36.33], [4.77, 2.14, 36.33], [0.41, 2.14, 34.31], [1.81, 12.95, 34.3], [3.47, 12.96, 32.39], [4.75, 2.2, 32.35], [0.45, 2.24, 30.31], [1.67, 12.97, 30.56], [3.6, 12.97, 29.04], [4.81, 1.99, 28.42], [3.82, 4.33, 47.96], [4.88, 6.49, 48.55], [0.46, 6.49, 46.53], [1.84, 4.32, 46.4], [3.41, 4.31, 44.36], [4.8, 6.48, 44.44], [0.41, 6.46, 42.4], [1.81, 4.3, 42.4], [3.37, 4.3, 40.37], [4.77, 6.46, 40.37], [0.41, 6.46, 38.35], [1.81, 4.3, 38.35], [3.37, 4.3, 36.33], [4.77, 6.46, 36.33], [0.41, 6.46, 34.31], [1.81, 4.3, 34.3], [3.34, 4.36, 32.22], [4.83, 6.47, 32.21], [0.35, 6.48, 30.01], [1.85, 4.37, 30.14], [3.65, 4.21, 28.29], [4.79, 6.48, 27.95], [3.82, 8.65, 47.96], [4.88, 10.82, 48.55], [0.46, 10.81, 46.53], [1.84, 8.65, 46.4], [3.41, 8.64, 44.36], [4.8, 10.8, 44.44], [0.41, 10.79, 42.4], [1.81, 8.63, 42.4], [3.37, 8.63, 40.37], [4.77, 10.79, 40.37], [0.41, 10.79, 38.35], [1.81, 8.63, 38.35], [3.37, 8.63, 36.33], [4.77, 10.79, 36.33], [0.41, 10.79, 34.31], [1.81, 8.63, 34.3], [3.34, 8.58, 32.22], [4.75, 10.74, 32.34], [0.45, 10.72, 30.3], [1.85, 8.59, 30.14], [3.66, 8.75, 28.3], [4.8, 10.97, 28.42]], "relaxed_positions_A": [[0.01, 12.97, 7.45], [0.0, 3.24, 8.9], [1.5, 0.0, 8.51], [1.48, 2.03, 8.58], [1.48, 4.46, 8.58], [0.0, 0.0, 9.99], [0.0, 3.24, 10.7], [0.01, 12.97, 11.84], [1.48, 3.24, 12.06], [1.48, 5.19, 11.95], [1.48, 1.3, 11.95], [0.0, 3.24, 13.24], [0.0, 0.0, 13.94], [0.0, 3.24, 15.21], [1.48, 0.0, 15.21], [1.48, 1.97, 15.21], [1.48, 4.51, 15.21], [0.0, 0.0, 16.48], [0.0, 3.24, 17.18], [0.0, 0.0, 18.45], [1.48, 3.24, 18.45], [1.48, 5.22, 18.45], [1.48, 1.27, 18.45], [0.0, 3.24, 19.72], [0.0, 0.0, 20.43], [5.92, 3.3, 21.78], [1.48, 0.06, 21.62], [1.48, 1.95, 21.68], [1.48, 4.53, 21.7], [0.01, 0.0, 22.99], [0.01, 3.21, 23.64], [0.0, 12.97, 24.81], [1.49, 3.25, 25.11], [1.48, 5.27, 25.05], [1.49, 1.22, 25.13], [0.0, 3.35, 26.14], [0.01, 6.48, 7.45], [0.0, 9.73, 8.9], [1.5, 6.49, 8.51], [1.48, 8.51, 8.58], [1.48, 10.95, 8.58], [0.0, 6.49, 9.99], [0.0, 9.73, 10.7], [0.01, 6.49, 11.84], [1.48, 9.73, 12.06], [1.48, 11.67, 11.95], [1.48, 7.79, 11.95], [0.0, 9.73, 13.24], [0.0, 6.49, 13.94], [0.0, 9.73, 15.21], [1.48, 6.49, 15.21], [1.48, 8.46, 15.21], [1.48, 11.0, 15.21], [0.0, 6.49, 16.48], [0.0, 9.73, 17.18], [0.0, 6.49, 18.45], [1.48, 9.73, 18.45], [1.48, 11.71, 18.45], [1.48, 7.76, 18.45], [0.0, 9.73, 19.72], [0.0, 6.49, 20.43], [0.0, 9.78, 21.78], [1.47, 6.55, 21.63], [1.48, 8.45, 21.69], [1.48, 11.03, 21.69], [0.01, 6.49, 22.98], [0.01, 9.76, 23.64], [5.9, 6.48, 24.84], [1.49, 9.71, 25.11], [1.49, 11.75, 25.13], [1.49, 7.7, 25.06], [0.0, 9.62, 26.14], [2.97, 12.97, 7.45], [2.96, 3.24, 8.9], [4.45, 0.0, 8.51], [4.44, 2.03, 8.58], [4.44, 4.46, 8.58], [2.96, 0.0, 9.99], [2.96, 3.24, 10.7], [2.97, 12.97, 11.84], [4.44, 3.24, 12.06], [4.44, 5.19, 11.95], [4.44, 1.3, 11.95], [2.96, 3.24, 13.24], [2.96, 0.0, 13.94], [2.96, 3.24, 15.21], [4.44, 0.0, 15.21], [4.44, 1.97, 15.21], [4.44, 4.51, 15.21], [2.96, 0.0, 16.48], [2.96, 3.24, 17.18], [2.96, 0.0, 18.45], [4.44, 3.24, 18.45], [4.44, 5.22, 18.45], [4.44, 1.27, 18.45], [2.96, 3.24, 19.72], [2.96, 0.0, 20.43], [2.96, 3.29, 21.79], [4.44, 0.06, 21.62], [4.44, 1.94, 21.69], [4.44, 4.53, 21.71], [2.95, 0.0, 22.98], [2.95, 3.21, 23.65], [2.96, 12.97, 24.79], [4.46, 3.24, 25.07], [4.42, 5.25, 24.96], [4.43, 1.22, 25.08], [2.98, 3.34, 26.21], [2.97, 6.48, 7.45], [2.96, 9.73, 8.9], [4.45, 6.49, 8.51], [4.44, 8.51, 8.58], [4.44, 10.95, 8.58], [2.96, 6.49, 9.99], [2.96, 9.73, 10.7], [2.97, 6.49, 11.84], [4.44, 9.73, 12.06], [4.44, 11.67, 11.95], [4.44, 7.79, 11.95], [2.96, 9.73, 13.24], [2.96, 6.49, 13.94], [2.96, 9.73, 15.21], [4.44, 6.49, 15.21], [4.44, 8.46, 15.21], [4.44, 11.0, 15.21], [2.96, 6.49, 16.48], [2.96, 9.73, 17.18], [2.96, 6.49, 18.45], [4.44, 9.73, 18.45], [4.44, 11.71, 18.45], [4.44, 7.76, 18.45], [2.96, 9.73, 19.72], [2.96, 6.49, 20.43], [2.96, 9.79, 21.79], [4.44, 6.55, 21.63], [4.44, 8.44, 21.7], [4.44, 11.03, 21.7], [2.94, 6.49, 22.95], [2.95, 9.76, 23.65], [2.95, 6.48, 24.75], [4.46, 9.72, 25.07], [4.44, 11.75, 25.08], [4.42, 7.72, 24.96], [2.98, 9.63, 26.21], [3.8, 0.02, 47.99], [4.87, 2.18, 48.58], [0.45, 2.17, 46.56], [1.83, 12.99, 46.44], [3.4, 12.97, 44.4], [4.79, 2.16, 44.47], [0.4, 2.15, 42.43], [1.8, 12.96, 42.43], [3.36, 12.96, 40.41], [4.76, 2.15, 40.41], [0.4, 2.15, 38.39], [1.8, 12.96, 38.38], [3.36, 12.96, 36.36], [4.76, 2.15, 36.36], [0.4, 2.15, 34.34], [1.8, 12.96, 34.34], [3.47, 12.96, 32.45], [4.74, 2.21, 32.36], [0.46, 2.24, 30.36], [1.68, 12.97, 30.59], [3.62, 12.97, 29.11], [4.84, 1.99, 28.42], [3.8, 4.34, 47.99], [4.87, 6.5, 48.58], [0.45, 6.5, 46.56], [1.83, 4.34, 46.44], [3.4, 4.32, 44.4], [4.79, 6.49, 44.47], [0.4, 6.48, 42.43], [1.8, 4.31, 42.43], [3.36, 4.31, 40.41], [4.76, 6.48, 40.41], [0.4, 6.48, 38.39], [1.8, 4.31, 38.38], [3.36, 4.31, 36.36], [4.76, 6.48, 36.36], [0.4, 6.48, 34.34], [1.8, 4.31, 34.34], [3.33, 4.37, 32.28], [4.82, 6.48, 32.21], [0.35, 6.48, 30.05], [1.85, 4.38, 30.17], [3.69, 4.2, 28.39], [4.81, 6.48, 27.91], [3.8, 8.67, 47.99], [4.87, 10.83, 48.58], [0.45, 10.82, 46.56], [1.83, 8.66, 46.44], [3.4, 8.65, 44.4], [4.79, 10.81, 44.47], [0.4, 10.8, 42.43], [1.8, 8.64, 42.43], [3.36, 8.64, 40.41], [4.76, 10.8, 40.41], [0.4, 10.8, 38.39], [1.8, 8.64, 38.38], [3.36, 8.64, 36.36], [4.76, 10.8, 36.36], [0.4, 10.8, 34.34], [1.8, 8.64, 34.34], [3.33, 8.58, 32.28], [4.74, 10.74, 32.36], [0.46, 10.72, 30.36], [1.85, 8.59, 30.17], [3.69, 8.76, 28.39], [4.84, 10.98, 28.42]], "largest_force_eV_per_A": 0.033}, "run_times": ["structure search with the learned potential PET-MAD and D3 (210 atoms): 376 s on 16 vCPUs (AMD EPYC).", "r²SCAN+rVV10 potentials and edges of a bulk crystal in our DFT code, 2 runs (2 to 6 atoms): 4 to 13 s each on 16 vCPUs (AMD EPYC, Intel Xeon).", "HSE06 band edges of a bulk crystal in our DFT code, 2 runs (2 to 6 atoms): 6 to 7 s each on 16 vCPUs (AMD EPYC, Intel Xeon).", "r²SCAN+rVV10 relaxation of a slab in our DFT code, 3 runs (66 to 210 atoms): 61 to 953 s each on 16 vCPUs (AMD EPYC, Intel Xeon).", "r²SCAN+rVV10 single point of a slab in our DFT code, 3 runs (66 to 210 atoms): 38 to 244 s each on 16 vCPUs (AMD EPYC)."]}